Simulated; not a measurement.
{"property": "nucleation of a metal on a surface: a small cluster, flat against heaped", "metal": "Pt", "atoms": 6, "substrate": "bare MgO(100)", "series": ["Pt clusters on bare MgO(100), by the number of atoms", "Clusters of 6 atoms on bare MgO(100), by the metal", "Clusters of 6 Pt atoms, by the substrate"], "slab": "The slab was cut from the bulk crystal, with 3 planes, of which the lowest is held. Its back is bare and relaxed. Its cell has 96 atoms.", "method": "Plane-wave PAW DFT, with a dipole correction, a 2×2 k-mesh shifted off Γ and 0.03 eV of Gaussian smearing, from which the energies are extrapolated to none. r²SCAN+rVV10 (cutoff 570 eV) chose the structures. PBEsol (510 eV) and rev-vdW-DF2 (510 eV) relaxed those again wherever they give a value, with no wider search. All are on r²SCAN+rVV10's lattice. HSE06+D3(BJ) (510 eV) gives single points on r²SCAN+rVV10's structures. In the DFT code each final energy had a search for lower electronic states with collinear spins, which doesn't try every magnetic order. There is no spin–orbit, zero-point or thermal term, and no vibrations were calculated. The free atom is in each method's lowest state, which needn't be the real atom's.", "search": "The learned potentials PET-MAD-S v1.6.0 and PET-OMat-S v1.0.0 (with D3) and a third one relaxed 490 random, grown and altered starts, and any that split or came within 4.3 Å of its periodic image was dropped. r²SCAN+rVV10 at 450 eV on a 1×1 k-mesh shifted off Γ began to relax 23 of their low structures, and went on with 5, of which 3 had the full settings. A potential also chose some of the relaxations' steps, but every structure here ends on DFT's own forces (at most 0.06 eV/Å, or 0.08 in the other relaxed methods).", "definitions": "A cluster is heaped if an atom sits on top of others, or stands over 1.2 Å above one and clearly further from the slab, so an upright one counts. Any other is called flat, and can be tilted, puckered or even three-dimensional. Either may be a saddle. One under which a bond of the slab has parted counts apart, as reacted. Reactions, alloying and defects weren't searched for. But for their difference, the energies are of the lower of flat and heaped, and a positive binding is a gain.", "known_errors": "This method missed our own marks against measurements. In r²SCAN+rVV10, dimers' binding on metals had a median error of 47% (0.09 eV; always guessing the measured median gives 34%), too strong in 6 of 14, with the right sign in 10 of 11 changes over 0.1 eV. Lone atoms' binding, nearly all on metals, had a median error of 26% (0.53 eV; always guessing the measured median gives 15%), too strong in 21 of 26, with the right sign in 48 of 62 changes over 0.1 eV. Whether the flat cluster of six is the lower gave the observed wetting in 50 of 59 pairs, and wrongly said 'wets' in 9 and 'does not wet' in 0, while guessing that metals alone are wetted gets 50. No nitride, silica or passivated face was among these. A search of twice the effort from another seed, on 25 random pairs of this sort, ended over 0.1 eV lower for 8 of 129 structures and as much higher for 1 (by at most 1.2 eV, or 11% of that one's binding against free atoms). It found 6 forms that the first hadn't, and missed 3. With a denser mesh (and a metal one layer thicker) or a wider sheet, the binding per atom of 12 clusters of four against free atoms moved by at most 0.09 eV (2%). Heaped less flat moved by at most 0.11 eV (10% of its mean size), but for one case whose new search missed the lowest heap, by 2.0 eV.", "doubts": ["Some of these results are doubtful; see the notes after them."], "note": "Its flat form's atoms differ in height by 0.9 Å, so that form isn't a level layer.", "energies_eV": {"heaped less flat, for the whole cluster (positive if flat is lower)": {"r²SCAN+rVV10": -1.99, "PBEsol": -2.09, "rev-vdW-DF2": -2.06, "HSE06+D3(BJ)": -1.8}, "binding per atom, against lone adatoms": {"r²SCAN+rVV10": 1.48, "PBEsol": 1.59, "rev-vdW-DF2": 1.45, "HSE06+D3(BJ)": 1.18}, "binding of the last atom, against a lone adatom": {"r²SCAN+rVV10": 1.9, "PBEsol": 2.0, "rev-vdW-DF2": 1.94}, "energy per atom over the bulk metal": {"r²SCAN+rVV10": 1.92, "PBEsol": 1.94, "rev-vdW-DF2": 1.8}, "binding per atom, against free atoms": {"r²SCAN+rVV10": 4.19, "PBEsol": 4.47, "rev-vdW-DF2": 4.11, "HSE06+D3(BJ)": 3.77}, "binding against two clusters, of 4 and 2 atoms": {"r²SCAN+rVV10": 3.09, "PBEsol": 3.48, "rev-vdW-DF2": 3.28, "HSE06+D3(BJ)": 2.3}, "binding against two clusters, of 3 and 3 atoms": {"r²SCAN+rVV10": 2.87, "PBEsol": 3.22, "rev-vdW-DF2": 3.06}}, "agreement_on_the_sign": {"heaped less flat, for the whole cluster (positive if flat is lower)": "all 4 methods agree", "binding per atom, against lone adatoms": "all 4 methods agree"}, "structures_in_r²SCAN+rVV10": {"surface_cell_ang": [[11.87, 0.0], [0.0, 11.87]], "flat": {"shape": "three-dimensional", "raised_atoms": 0, "distances_between_neighbours_ang": [2.52, 2.52, 2.54, 2.54, 2.56, 2.56, 2.57, 2.57, 2.6], "each_atom's_nearest_in_the_slab_ang": ["O 2.19", "Mg 2.97, Mg 3.18, O 3.19, O 3.27", "O 3.23", "Mg 2.97, Mg 3.18, O 3.19, O 3.27", "O 2.18", "O 2.18"], "heights_over_the_clean_slab's_highest_atom_but_H_ang": [2.16, 2.7, 3.07, 2.7, 2.16, 2.16], "largest_move_of_a_slab_atom_but_H_ang": 0.28, "bader_charge_e": -0.86, "atoms'_Hirshfeld_moments_muB": [0.1, 0.8, 0.7, 0.8, 0.7, 0.7], "moment_of_the_cell_muB": 4.0, "highest_filled_and_lowest_empty_level_on_the_mesh_from_the_vacuum_eV": [-5.42, -4.96], "binding_within_the_cluster_lifted_off_and_frozen_eV": 19.2, "binding_of_that_frozen_cluster_to_the_slab_eV": 3.97, "distance_to_its_periodic_image_ang": 7.2, "atoms_from_its_middle_ang": ["Pt -2.88 0.00 -0.33", "Pt -0.77 1.30 0.21", "Pt 1.40 0.00 0.58", "Pt -0.77 -1.30 0.21", "Pt 1.51 -2.35 -0.33", "Pt 1.51 2.35 -0.33"], "nearest_slab_atoms_ang": ["O 1.99 -3.02 -2.35", "O 1.99 3.02 -2.35", "O -4.01 0.00 -2.21", "Mg 0.40 1.42 -2.51", "Mg 0.40 -1.42 -2.51", "Mg -2.43 1.54 -2.49", "Mg -2.43 -1.54 -2.49", "O -1.03 0.00 -2.70", "Mg 3.45 1.45 -2.48", "Mg 3.45 -1.45 -2.48", "Mg 0.44 -4.48 -2.50", "Mg 0.44 4.48 -2.50", "O 1.97 0.00 -2.61", "O -1.01 -3.01 -2.57", "O -1.01 3.01 -2.57"]}, "heaped": {"shape": "planar", "raised_atoms": 3, "distances_between_neighbours_ang": [2.39, 2.39, 2.42, 2.44, 2.44, 2.56, 2.56], "each_atom's_nearest_in_the_slab_ang": ["O 2.11", "O 4.55", "O 4.53", "O 2.11", "O 4.55", "O 2.11"], "heights_over_the_clean_slab's_highest_atom_but_H_ang": [2.07, 4.51, 4.46, 2.04, 4.51, 2.07], "largest_move_of_a_slab_atom_but_H_ang": 0.12, "bader_charge_e": -0.77, "atoms'_Hirshfeld_moments_muB": [0.1, 0.5, 0.6, 0.2, 0.5, 0.1], "moment_of_the_cell_muB": 2.0, "highest_filled_and_lowest_empty_level_on_the_mesh_from_the_vacuum_eV": [-4.8, -4.15], "binding_within_the_cluster_lifted_off_and_frozen_eV": 19.21, "binding_of_that_frozen_cluster_to_the_slab_eV": 5.94, "distance_to_its_periodic_image_ang": 6.8, "atoms_from_its_middle_ang": ["Pt 0.01 2.56 -1.21", "Pt 0.02 2.39 1.23", "Pt 0.00 0.00 1.19", "Pt 0.00 0.00 -1.24", "Pt -0.02 -2.39 1.23", "Pt -0.01 -2.56 -1.21"], "nearest_slab_atoms_ang": ["O 0.00 0.00 -3.34", "O 0.00 2.99 -3.28", "O 0.01 -3.00 -3.27", "Mg -1.58 -1.48 -3.26", "Mg 1.59 1.48 -3.26", "Mg -1.58 1.48 -3.26", "Mg 1.59 -1.48 -3.26", "Mg -1.52 -4.47 -3.30", "Mg 1.53 4.47 -3.30", "Mg -1.52 4.47 -3.30", "Mg 1.53 -4.47 -3.30"]}}, "states_in_HSE06+D3(BJ)": {"flat": {"moment_of_the_cell_muB": 4.0, "highest_filled_and_lowest_empty_level_on_the_mesh_from_the_vacuum_eV": [-5.68, -4.52]}, "heaped": {"moment_of_the_cell_muB": 2.0, "highest_filled_and_lowest_empty_level_on_the_mesh_from_the_vacuum_eV": [-5.32, -3.89]}, "clean slab": {"band_edges_from_the_vacuum_on_a_2x2_mesh_through_Gamma_eV": [-6.11, -1.22]}, "D3's_part_of_heaped_less_flat_which_can_jump_with_coordination_eV": 0.66}, "lone_adatom": {"binding_against_the_free_atom_eV": {"r²SCAN+rVV10": 2.71, "PBEsol": 2.89, "rev-vdW-DF2": 2.65, "HSE06+D3(BJ)": 2.59}, "in_r²SCAN+rVV10": {"each_atom's_nearest_in_the_slab_ang": ["O 1.95"], "heights_over_the_clean_slab's_highest_atom_but_H_ang": [1.91], "largest_move_of_a_slab_atom_but_H_ang": 0.09, "bader_charge_e": -0.4, "atoms'_Hirshfeld_moments_muB": [0.0], "moment_of_the_cell_muB": 0.0, "highest_filled_and_lowest_empty_level_on_the_mesh_from_the_vacuum_eV": [-5.0, -2.87]}}, "free_atom's_unpaired_electrons": {"r²SCAN+rVV10": 2.0, "PBEsol": 2.0, "rev-vdW-DF2": 2.0, "HSE06+D3(BJ)": 2.0}, "bulk_metal_cohesive_energy_eV": {"r²SCAN+rVV10": 6.11, "PBEsol": 6.41, "rev-vdW-DF2": 5.9}, "clean_slab_in_r²SCAN+rVV10": {"band_edges_from_the_vacuum_on_a_2x2_mesh_through_Gamma_eV": [-5.46, -1.36]}, "other_runs": "Those of the lone adatom, the clean slab and the other references are in this pair's record of two atoms, and each smaller cluster's in its own.", "notes_on_the_results": {"doubts": ["The program questioned the state or energy of the flat cluster of 5 in r²SCAN+rVV10 (unconfirmed_state), the flat cluster in r²SCAN+rVV10 (unconfirmed_state), the flat cluster in PBEsol (unconfirmed_state), the free atom in PBEsol (fractionally_occupied_shell) and the free atom in rev-vdW-DF2 (fractionally_occupied_shell)."]}, "run_times": ["relaxations with a learned potential, and not DFT, 5 runs (102 atoms): 1 to 27 s each on one shared H100.", "search for a cluster's structures on the learned potential PET-MAD-S v1.6.0 (102 atoms): 388 s on 8 vCPUs (AMD EPYC).", "search for a cluster's structures on the learned potential PET-OMat-S v1.0.0 (102 atoms): 353 s on 8 vCPUs (AMD EPYC).", "r²SCAN+rVV10 points of a first look at a cluster, in the DFT code, 10 runs (102 atoms): 137 to 398 s each on 8 vCPUs (AMD EPYC, AMD EPYC 9755, Intel Xeon).", "r²SCAN+rVV10 points of a first look at a cluster (first steps chosen on PET-MAD-S v1.6.0, corrected to them), in the DFT code, 7 runs (102 atoms): 138 to 524 s each on 8 vCPUs (AMD EPYC, Intel Xeon).", "r²SCAN+rVV10 points of a first look at a cluster (first steps chosen on PET-OMat-S v1.0.0, corrected to them), in the DFT code, 6 runs (102 atoms): 133 to 744 s each on 8 vCPUs (AMD EPYC, AMD EPYC 9755, Intel Xeon).", "r²SCAN+rVV10 points that relax a cluster, in the DFT code, 2 runs (102 atoms): 462 to 3,875 s each on 8 vCPUs (AMD EPYC 9755, Intel Xeon).", "r²SCAN+rVV10 points that relax a cluster (first steps chosen on PET-MAD-S v1.6.0, corrected to them), in the DFT code, 3 runs (102 atoms): 67 to 238 s each on 8 vCPUs (AMD EPYC).", "r²SCAN+rVV10 points that relax a cluster, with the search for lower states, in the DFT code (102 atoms): 1,496 s on 16 vCPUs (AMD EPYC).", "r²SCAN+rVV10 points that relax a cluster, with the search for lower states (first steps chosen on PET-MAD-S v1.6.0, corrected to them), in the DFT code, 2 runs (102 atoms): 460 to 2,542 s each on 16 vCPUs (AMD EPYC, Intel Xeon).", "PBEsol points that relax a cluster, with the search for lower states, in the DFT code (102 atoms): 1,856 s on 16 vCPUs (Intel Xeon).", "rev-vdW-DF2 points that relax a cluster, with the search for lower states, in the DFT code (102 atoms): 951 s on 16 vCPUs (Intel Xeon 6975P-C).", "HSE06+D3(BJ) single point of a cluster on its slab, with the search for lower states, in the DFT code, 2 runs (102 atoms): 5,550 to 22,555 s each on 32 vCPUs (AMD EPYC 9755, Intel Xeon).", "r²SCAN+rVV10 single points of a cluster lifted off its slab, with the search for lower states, in the DFT code, 2 runs (6 atoms): 404 to 412 s each on 8 vCPUs (AMD EPYC 9755).", "PBEsol points that relax a cluster, with the search for lower states (first steps chosen on PET-MAD-S v1.6.0, corrected to them), in the DFT code (102 atoms): 264 s on 16 vCPUs (AMD EPYC).", "rev-vdW-DF2 points that relax a cluster, with the search for lower states (first steps chosen on PET-MAD-S v1.6.0, corrected to them), in the DFT code (102 atoms): 245 s on 16 vCPUs (AMD EPYC)."]}